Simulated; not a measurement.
{"series": "On LaCl₃(10-10), one La atom takes one py after another", "what_changes": "their number", "about": "These values are gathered from the members' own records, and the series may have further members that aren't given here. A pair of members is compared in the methods that have both. The methods disagree on it if two put it in opposite orders, each by more than any stated margin, and it's otherwise too close to tell if one is within that margin. Signs are counted likewise. A percentage is null where the mean size is within the margin. Agreement between methods doesn't show that they're right.", "quantities": [{"quantity": "the energy to take up the last ligand, in eV", "methods_and_checks": ["A model of a step in thermal atomic layer etching. Materials and reagents are varied systematically, so this pair needn't be a known or workable etch. Each value is the energy of its equation's right side less the left, so a large positive one is a very unfavourable step. What isn't in square brackets is a gas. Each gas is the one written molecule, though some would condense or form dimers, as those of Al and Ga do strongly. Plane-wave PAW DFT, with no zero-point terms. Learned potentials proposed the structures, r²SCAN+rVV10 converged them, and any other method is a single point on those. RPBE has no dispersion term, so can put a state that dispersion binds, as it does a large adsorbed molecule, far too high. This sort of step hasn't been checked against measurements on surfaces. With two or more ligands on the atom, one search alone can miss a far lower form. "], "members": [{"member": "1", "note": "[surface] + pyridine → [La with 1 py]. py is pyridine.", "r²SCAN+rVV10": -1.29, "HSE06-D3(BJ)": -1.33, "rev-vdW-DF2": -1.2, "RPBE": -0.47, "ωB97M-V": -1.37}, {"member": "2", "note": "[La with 1 py] + pyridine → [La with 2 py]. py is pyridine. By a learned potential, the surface with 2 py on its La atom is metastable by about 0.7 eV.", "r²SCAN+rVV10": -0.48, "HSE06-D3(BJ)": -0.53, "rev-vdW-DF2": -0.43, "RPBE": 0.26, "ωB97M-V": -0.53}], "agreement": {"margin": 0.03, "all methods but RPBE": {"on_each_member's_sign": {"agree": 2, "disagree": 0}, "on_each_pair's_order": {"agree": 1, "disagree": 0}}, "all methods": {"on_each_member's_sign": {"agree": 1, "disagree": 1}, "on_each_pair's_order": {"agree": 1, "disagree": 0}}, "HSE06-D3(BJ) against r²SCAN+rVV10": {"on_each_member's_sign": {"agree": 2, "disagree": 0}, "on_each_pair's_order": {"agree": 1, "disagree": 0}, "mean_difference": -0.045, "mean_absolute_difference_as_percent_of_the_mean_size": 5.1, "mean_absolute_difference_in_changes_between_members_as_percent_of_their_mean_size": 1.2}, "rev-vdW-DF2 against r²SCAN+rVV10": {"on_each_member's_sign": {"agree": 2, "disagree": 0}, "on_each_pair's_order": {"agree": 1, "disagree": 0}, "mean_difference": 0.07, "mean_absolute_difference_as_percent_of_the_mean_size": 7.9, "mean_absolute_difference_in_changes_between_members_as_percent_of_their_mean_size": 4.9}, "ωB97M-V against r²SCAN+rVV10": {"on_each_member's_sign": {"agree": 2, "disagree": 0}, "on_each_pair's_order": {"agree": 1, "disagree": 0}, "mean_difference": -0.065, "mean_absolute_difference_as_percent_of_the_mean_size": 7.3, "mean_absolute_difference_in_changes_between_members_as_percent_of_their_mean_size": 3.7}, "RPBE against r²SCAN+rVV10": {"on_each_member's_sign": {"agree": 1, "disagree": 1}, "on_each_pair's_order": {"agree": 1, "disagree": 0}, "mean_difference": 0.78, "mean_absolute_difference_as_percent_of_the_mean_size": 88.1, "mean_absolute_difference_in_changes_between_members_as_percent_of_their_mean_size": 9.9}}}, {"quantity": "the energy for the atom to leave with its ligands, in eV", "methods_and_checks": ["A model of a step in thermal atomic layer etching. Materials and reagents are varied systematically, so this pair needn't be a known or workable etch. Each value is the energy of its equation's right side less the left, so a large positive one is a very unfavourable step. What isn't in square brackets is a gas. Each gas is the one written molecule, though some would condense or form dimers, as those of Al and Ga do strongly. Plane-wave PAW DFT, with no zero-point terms. Learned potentials proposed the structures, r²SCAN+rVV10 converged them, and any other method is a single point on those. RPBE has no dispersion term, so can put a state that dispersion binds, as it does a large adsorbed molecule, far too high. This sort of step hasn't been checked against measurements on surfaces. With two or more ligands on the atom, one search alone can miss a far lower form. "], "members": [{"member": "1", "note": "[La with 1 py] → [vacancy] + LaCl₃(py).", "r²SCAN+rVV10": 4.84, "HSE06-D3(BJ)": 5.02, "rev-vdW-DF2": 4.38, "RPBE": 1.65, "ωB97M-V": 5.38}, {"member": "2", "note": "[La with 2 py] → [vacancy] + LaCl₃(py)₂. By a learned potential, the surface with 2 py on its La atom is metastable by about 0.7 eV.", "r²SCAN+rVV10": 4.23, "HSE06-D3(BJ)": 4.44, "rev-vdW-DF2": 3.78, "RPBE": 0.7, "ωB97M-V": 4.77}], "agreement": {"margin": 0.03, "all methods but RPBE": {"on_each_member's_sign": {"agree": 2, "disagree": 0}, "on_each_pair's_order": {"agree": 1, "disagree": 0}}, "all methods": {"on_each_member's_sign": {"agree": 2, "disagree": 0}, "on_each_pair's_order": {"agree": 1, "disagree": 0}}, "HSE06-D3(BJ) against r²SCAN+rVV10": {"on_each_member's_sign": {"agree": 2, "disagree": 0}, "on_each_pair's_order": {"agree": 1, "disagree": 0}, "mean_difference": 0.195, "mean_absolute_difference_as_percent_of_the_mean_size": 4.3, "mean_absolute_difference_in_changes_between_members_as_percent_of_their_mean_size": 4.9}, "rev-vdW-DF2 against r²SCAN+rVV10": {"on_each_member's_sign": {"agree": 2, "disagree": 0}, "on_each_pair's_order": {"agree": 1, "disagree": 0}, "mean_difference": -0.455, "mean_absolute_difference_as_percent_of_the_mean_size": 10.0, "mean_absolute_difference_in_changes_between_members_as_percent_of_their_mean_size": 1.6}, "ωB97M-V against r²SCAN+rVV10": {"on_each_member's_sign": {"agree": 2, "disagree": 0}, "on_each_pair's_order": {"agree": 1, "disagree": 0}, "mean_difference": 0.54, "mean_absolute_difference_as_percent_of_the_mean_size": 11.9, "mean_absolute_difference_in_changes_between_members_as_percent_of_their_mean_size": 0.0}, "RPBE against r²SCAN+rVV10": {"on_each_member's_sign": {"agree": 2, "disagree": 0}, "on_each_pair's_order": {"agree": 1, "disagree": 0}, "mean_difference": -3.36, "mean_absolute_difference_as_percent_of_the_mean_size": 74.1, "mean_absolute_difference_in_changes_between_members_as_percent_of_their_mean_size": 55.7}}}, {"quantity": "the energy of the whole removal from this site, in eV", "methods_and_checks": ["A model of a step in thermal atomic layer etching. Materials and reagents are varied systematically, so this pair needn't be a known or workable etch. Each value is the energy of its equation's right side less the left, so a large positive one is a very unfavourable step. What isn't in square brackets is a gas. Each gas is the one written molecule, though some would condense or form dimers, as those of Al and Ga do strongly. Plane-wave PAW DFT, with no zero-point terms. Learned potentials proposed the structures, r²SCAN+rVV10 converged them, and any other method is a single point on those. RPBE has no dispersion term, so can put a state that dispersion binds, as it does a large adsorbed molecule, far too high. This sort of step hasn't been checked against measurements on surfaces. With two or more ligands on the atom, one search alone can miss a far lower form. "], "members": [{"member": "1", "note": "[surface] + pyridine → [vacancy] + LaCl₃(py).", "r²SCAN+rVV10": 3.56, "HSE06-D3(BJ)": 3.69, "rev-vdW-DF2": 3.18, "RPBE": 1.18, "ωB97M-V": 4.01}, {"member": "2", "note": "[surface] + 2 pyridine → [vacancy] + LaCl₃(py)₂.", "r²SCAN+rVV10": 2.47, "HSE06-D3(BJ)": 2.59, "rev-vdW-DF2": 2.15, "RPBE": 0.49, "ωB97M-V": 2.87}], "agreement": {"margin": 0.03, "all methods but RPBE": {"on_each_member's_sign": {"agree": 2, "disagree": 0}, "on_each_pair's_order": {"agree": 1, "disagree": 0}}, "all methods": {"on_each_member's_sign": {"agree": 2, "disagree": 0}, "on_each_pair's_order": {"agree": 1, "disagree": 0}}, "HSE06-D3(BJ) against r²SCAN+rVV10": {"on_each_member's_sign": {"agree": 2, "disagree": 0}, "on_each_pair's_order": {"agree": 1, "disagree": 0}, "mean_difference": 0.125, "mean_absolute_difference_as_percent_of_the_mean_size": 4.1, "mean_absolute_difference_in_changes_between_members_as_percent_of_their_mean_size": 0.9}, "rev-vdW-DF2 against r²SCAN+rVV10": {"on_each_member's_sign": {"agree": 2, "disagree": 0}, "on_each_pair's_order": {"agree": 1, "disagree": 0}, "mean_difference": -0.35, "mean_absolute_difference_as_percent_of_the_mean_size": 11.6, "mean_absolute_difference_in_changes_between_members_as_percent_of_their_mean_size": 5.5}, "ωB97M-V against r²SCAN+rVV10": {"on_each_member's_sign": {"agree": 2, "disagree": 0}, "on_each_pair's_order": {"agree": 1, "disagree": 0}, "mean_difference": 0.425, "mean_absolute_difference_as_percent_of_the_mean_size": 14.1, "mean_absolute_difference_in_changes_between_members_as_percent_of_their_mean_size": 4.6}, "RPBE against r²SCAN+rVV10": {"on_each_member's_sign": {"agree": 2, "disagree": 0}, "on_each_pair's_order": {"agree": 1, "disagree": 0}, "mean_difference": -2.18, "mean_absolute_difference_as_percent_of_the_mean_size": 72.3, "mean_absolute_difference_in_changes_between_members_as_percent_of_their_mean_size": 36.7}}}, {"quantity": "the energy of the whole removal from the bulk crystal, in eV", "methods_and_checks": ["A model of a step in thermal atomic layer etching. Materials and reagents are varied systematically, so this pair needn't be a known or workable etch. Each value is the energy of its equation's right side less the left, so a large positive one is a very unfavourable step. What isn't in square brackets is a gas. Each gas is the one written molecule, though some would condense or form dimers, as those of Al and Ga do strongly. Plane-wave PAW DFT, with no zero-point terms. Learned potentials proposed the structures, r²SCAN+rVV10 converged them, and any other method is a single point on those. RPBE has no dispersion term, so can put a state that dispersion binds, as it does a large adsorbed molecule, far too high. This sort of step hasn't been checked against measurements on surfaces. With two or more ligands on the atom, one search alone can miss a far lower form. "], "members": [{"member": "1", "note": "[La's share of the crystal] + pyridine → LaCl₃(py).", "r²SCAN+rVV10": 2.12, "HSE06-D3(BJ)": 2.24, "rev-vdW-DF2": 1.86, "RPBE": 0.47, "ωB97M-V": 2.37}, {"member": "2", "note": "[La's share of the crystal] + 2 pyridine → LaCl₃(py)₂.", "r²SCAN+rVV10": 1.03, "HSE06-D3(BJ)": 1.14, "rev-vdW-DF2": 0.83, "RPBE": -0.22, "ωB97M-V": 1.23}], "agreement": {"margin": 0.03, "all methods but RPBE": {"on_each_member's_sign": {"agree": 2, "disagree": 0}, "on_each_pair's_order": {"agree": 1, "disagree": 0}}, "all methods": {"on_each_member's_sign": {"agree": 1, "disagree": 1}, "on_each_pair's_order": {"agree": 1, "disagree": 0}}, "HSE06-D3(BJ) against r²SCAN+rVV10": {"on_each_member's_sign": {"agree": 2, "disagree": 0}, "on_each_pair's_order": {"agree": 1, "disagree": 0}, "mean_difference": 0.115, "mean_absolute_difference_as_percent_of_the_mean_size": 7.3, "mean_absolute_difference_in_changes_between_members_as_percent_of_their_mean_size": 0.9}, "rev-vdW-DF2 against r²SCAN+rVV10": {"on_each_member's_sign": {"agree": 2, "disagree": 0}, "on_each_pair's_order": {"agree": 1, "disagree": 0}, "mean_difference": -0.23, "mean_absolute_difference_as_percent_of_the_mean_size": 14.6, "mean_absolute_difference_in_changes_between_members_as_percent_of_their_mean_size": 5.5}, "ωB97M-V against r²SCAN+rVV10": {"on_each_member's_sign": {"agree": 2, "disagree": 0}, "on_each_pair's_order": {"agree": 1, "disagree": 0}, "mean_difference": 0.225, "mean_absolute_difference_as_percent_of_the_mean_size": 14.3, "mean_absolute_difference_in_changes_between_members_as_percent_of_their_mean_size": 4.6}, "RPBE against r²SCAN+rVV10": {"on_each_member's_sign": {"agree": 1, "disagree": 1}, "on_each_pair's_order": {"agree": 1, "disagree": 0}, "mean_difference": -1.45, "mean_absolute_difference_as_percent_of_the_mean_size": 92.1, "mean_absolute_difference_in_changes_between_members_as_percent_of_their_mean_size": 36.7}}}]}